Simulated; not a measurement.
{"material": "P4/nmm AgLaOS(001) on Pnma SrZrO₃(010)", "family": "junctions of semiconductors and insulators", "design": {"substrate": "SrZrO3", "film": "AgLaOS", "fit": 1}, "method": "One abrupt interface between two stoichiometric slabs in vacuum, at 0 K, with the film strained to the substrate. Indices are on the axes of each space group's standard setting. Each crystal was relaxed beforehand in r²SCAN+rVV10 in VASP. The learned potential PET-MAD ranked its faces and endings, and with D3 chose the arrangement, and but for magnetic metals and some other magnets set the film's thinning and inner displacements and each slab's far face, which DFT holds as they are. r²SCAN+rVV10 in our DFT code (PAW, 480 eV, dipole correction) relaxed up to 6 Å on each side of the interface, and the same atoms of each slab alone, for up to three pairs of endings. The values are those of the pair with the highest work of separation less the cost of its two cuts, which is the potential's less what the bare slabs gain in DFT. That pair's bare film is then compared, by its shape, with a table, made once beforehand, of the substrates that this library's calculations relaxed for the same cut of its face. Here the most like of them lies clearly above the lowest in a cell that tiles this one, of those with no more paired anions. So the film is also started from that lowest slab, strained to fit, and relaxed and run in the same way as the search's. It ends 0.10 J/m² lower, so the work of separation, the film's bare levels and the dipole are that film's. The field that carries the film's band edges to the interface in the joined cell is still fitted with the search's own film. Band edges are those of the unstrained bulk crystals in HSE06, plus any spin–orbit shift, lined up by the atoms' potentials in each slab's middle, and followed to the interface along any field there. The spin–orbit shifts of SrZrO₃ and AgLaOS are from r²SCAN in VASP.", "check_against_measurements": {"summary": "The valence offsets were compared with published measurements on 103 pairs, whatever face was measured, and the conduction offsets on 40, many of them derived from measured gaps. They were 0.91 and 0.93 eV off (root mean square). Half of the valence offsets were within 0.38 eV, but 19 missed by over 1 eV, and the worst by 3.9 eV. Sorted afterwards, those with a face that is said to be made neutral by a partly filled plane, or with a warning of a field, did no better than predicting no change, and those with a gap of over 6 eV were about 1.2 eV off. The work and the dipole are unchecked. About a fifth of the library was added after this comparison: most of its magnets, ordered alloys and semimetals, every crystal of over 24 atoms, and those with Pr, Nd or a noble gas.", "properties": {"valence offset": {"bar": "missed, with a mean error in a change of 0.92 eV, against a bar of 0.35 and 1.76 for predicting no change", "least_change_taken_as_resolved": "0.95 eV"}, "conduction offset": {"bar": "missed, with a mean error in a change of 0.70 eV, against a bar of 0.35 and 1.42 for predicting no change", "least_change_taken_as_resolved": "0.95 eV"}}}, "warnings": ["Nothing tests how far the two crystals would react in time, or whether this interface could be grown. Other faces, endings or oxygen contents can give very different values."], "caution": "Some of these results are doubtful; see the notes after them.", "substrate": {"formula": "SrZrO3", "space_group": "Pnma", "lattice_lengths_A": [5.826, 8.203, 5.782], "face": "(010)", "cells_in_the_ending": 1, "outer_planes_before_relaxing": "O₂, Zr₂ at 0.3 Å, O₂ at 0.6 Å, Sr₂O₂ at 2.4 Å", "on_the_relaxed_bare_face": "each element's outermost atom lies at a depth of 0.0 Å for O, 0.3 Å for Zr and 2.1 Å for Sr", "hse06_gap_eV": 5.3, "r2scan_rvv10_gap_without_spin_orbit_coupling_eV": 4.28, "spin_orbit_coupling_included": true, "bare_ionisation_energy_eV": 6.74, "bare_electron_affinity_eV": 1.44}, "film": {"formula": "AgLaOS", "space_group": "P4/nmm", "lattice_lengths_A": [4.052, 4.052, 9.009], "face": "(001)", "cells_in_the_ending": 1, "outer_planes_before_relaxing": "Ag, S at 1.7 Å (the cut goes through a plane of Ag₂, and leaves it partly filled, with Ag)", "on_the_relaxed_bare_face": "each element's outermost atom lies at a depth of 0.0 Å for Ag, 0.7 Å for S, 2.6 Å for La and 3.8 Å for O", "note": "The lattice lengths are the unstrained crystal's, and the bare levels the strained film's.", "hse06_gap_eV": 2.39, "r2scan_rvv10_gap_without_spin_orbit_coupling_eV": 1.77, "spin_orbit_coupling_included": true, "bare_ionisation_energy_eV": 5.97, "bare_electron_affinity_eV": 3.58}, "fit": "2 cells of AgLaOS(001) on 1 of SrZrO₃(010), with [1-10] along [001], in 33.7 Å² and 82 atoms; the film is strained by +1.7% and +0.9% in the plane and −1.4% along its normal", "values": {"valence_offset_eV": 1.64, "conduction_offset_eV": -1.27, "work_of_separation_J_per_m2": null, "shortest_distance_across_A": 2.31, "interface_dipole_eV": 0.87, "alignment": "straddling (type I), with the lower conduction edge in AgLaOS and the higher valence edge in AgLaOS"}, "standard_errors": {}, "definitions": {"valence_offset_eV": "The film's valence edge less the substrate's.", "conduction_offset_eV": "The film's conduction edge less the substrate's.", "work_of_separation_J_per_m2": "The energy to part the interface into two relaxed slabs, with the film still strained.", "shortest_distance_across_A": "The shortest distance between an atom of the substrate and one of the film.", "interface_dipole_eV": "How far joining raises the film's levels against the substrate's, from where a common vacuum level puts them."}, "search": ["SrZrO₃ ends, before relaxing and in one cell of its face, in O₂, Zr₂ at 0.3 Å, O₂ at 0.6 Å, Sr₂O₂ at 2.4 Å", "AgLaOS ends, before relaxing and in one cell of its face, in Ag, S at 1.7 Å (the cut goes through a plane of Ag₂, and leaves it partly filled, with Ag)"], "other_endings": ["with SrZrO₃ ending in Sr₂O₂, O₂ at 1.7 Å, Zr₂ at 2.1 Å, O₂ at 2.4 Å, the search's own cells rank 0.06 J/m² behind in the same DFT, and that pair was taken no further"], "bonding": "shortest distance across 2.31 Å (Ag–O, the film's atom first); contacts within 1.17 times their covalent radii and 0.7 Å of both atoms' shortest: Ag–O 5.9 per nm² at 2.31–2.34 Å, S–Zr 5.9 per nm² at 2.84 Å", "structure": {"cell_A": [[5.782, 0.0, 0.0], [0.0, 5.826, 0.0], [0.0, 0.0, 50.4]], "symbols": "Sr Sr O O O O Zr Zr O O Sr Sr O O O O Zr Zr O O Sr Sr O O O O Zr Zr O O Sr Sr O O O O Zr Zr O O Sr Sr O O O O Zr Zr O O Ag S La O O La S Ag Ag S La O O La S Ag Ag S La O O La S Ag Ag S La O O La S Ag", "substrate_atoms": 50, "positions_from_the_learned_potential_A": [[3.01, 0.24, 6.85], [5.67, 3.15, 6.86], [3.27, 2.74, 6.71], [5.4, 5.65, 6.71], [1.16, 1.74, 8.46], [1.73, 4.65, 8.46], [0.01, 0.02, 8.71], [2.88, 2.93, 8.71], [4.62, 4.08, 9.01], [4.06, 1.17, 9.01], [2.91, 5.64, 10.82], [5.76, 2.73, 10.82], [2.48, 3.03, 10.81], [0.41, 0.12, 10.81], [4.12, 1.24, 12.53], [4.55, 4.15, 12.53], [2.89, 2.91, 12.85], [0.0, 0.0, 12.85], [1.66, 4.59, 13.16], [1.23, 1.67, 13.16], [2.86, 0.18, 14.9], [0.04, 3.09, 14.9], [3.31, 2.81, 14.9], [5.36, 5.72, 14.9], [1.23, 1.67, 16.63], [1.66, 4.59, 16.63], [0.0, 0.0, 16.95], [2.89, 2.91, 16.95], [4.55, 4.15, 17.26], [4.12, 1.24, 17.26], [2.93, 5.65, 19.0], [5.75, 2.74, 19.0], [2.47, 3.02, 19.0], [0.42, 0.11, 19.0], [4.13, 1.24, 20.72], [4.55, 4.15, 20.74], [2.88, 2.9, 21.04], [0.0, 5.82, 21.04], [1.65, 4.57, 21.35], [1.24, 1.66, 21.33], [2.84, 0.17, 23.1], [0.03, 3.07, 23.09], [3.27, 2.78, 23.1], [5.4, 5.77, 23.1], [1.26, 1.6, 24.75], [1.62, 4.5, 24.76], [5.74, 5.81, 25.12], [2.88, 2.9, 25.11], [4.65, 4.03, 25.18], [4.0, 1.09, 25.3], [2.0, 2.24, 43.69], [3.45, 0.78, 42.54], [0.56, 0.79, 40.89], [2.0, 2.25, 39.73], [2.0, 5.16, 39.7], [3.45, 0.79, 38.5], [0.56, 0.79, 36.98], [2.0, 2.25, 35.26], [2.01, 5.16, 35.26], [3.45, 0.79, 33.55], [0.56, 0.79, 32.03], [2.0, 2.24, 30.84], [2.01, 5.16, 30.81], [3.46, 0.81, 29.63], [0.45, 0.46, 27.85], [2.7, 5.66, 26.79], [4.9, 5.15, 43.69], [0.56, 3.69, 42.54], [3.45, 3.71, 40.89], [4.9, 5.16, 39.73], [4.89, 2.25, 39.7], [0.56, 3.7, 38.5], [3.45, 3.7, 36.98], [4.9, 5.16, 35.26], [4.9, 2.25, 35.26], [0.56, 3.7, 33.55], [3.45, 3.71, 32.03], [4.89, 5.16, 30.82], [4.9, 2.25, 30.8], [0.58, 3.73, 29.64], [3.11, 3.38, 27.87], [5.43, 2.62, 26.9]], "relaxed_positions_A": [[3.01, 0.24, 6.85], [5.67, 3.15, 6.86], [3.27, 2.74, 6.71], [5.4, 5.65, 6.71], [1.16, 1.74, 8.46], [1.73, 4.65, 8.46], [0.01, 0.02, 8.71], [2.88, 2.93, 8.71], [4.62, 4.08, 9.01], [4.06, 1.17, 9.01], [2.91, 5.64, 10.82], [5.76, 2.73, 10.82], [2.48, 3.03, 10.81], [0.41, 0.12, 10.81], [4.12, 1.24, 12.53], [4.55, 4.15, 12.53], [2.89, 2.91, 12.85], [0.0, 0.0, 12.85], [1.66, 4.59, 13.16], [1.23, 1.67, 13.16], [2.86, 0.18, 14.9], [0.04, 3.09, 14.9], [3.31, 2.81, 14.9], [5.36, 5.72, 14.9], [1.23, 1.67, 16.63], [1.66, 4.59, 16.63], [0.0, 0.0, 16.95], [2.89, 2.91, 16.95], [4.55, 4.15, 17.26], [4.12, 1.24, 17.26], [2.93, 5.65, 19.0], [5.75, 2.74, 19.0], [2.47, 3.02, 19.0], [0.42, 0.11, 19.0], [4.13, 1.25, 20.73], [4.54, 4.16, 20.74], [2.88, 2.9, 21.04], [0.0, 5.82, 21.04], [1.65, 4.57, 21.35], [1.24, 1.66, 21.33], [2.84, 0.16, 23.1], [0.03, 3.06, 23.09], [3.28, 2.79, 23.11], [5.39, 5.77, 23.1], [1.26, 1.59, 24.75], [1.62, 4.5, 24.78], [5.74, 5.8, 25.12], [2.87, 2.9, 25.11], [4.67, 4.02, 25.19], [3.99, 1.08, 25.31], [2.02, 2.26, 43.72], [3.47, 0.8, 42.57], [0.58, 0.81, 40.93], [2.02, 2.26, 39.76], [2.02, 5.18, 39.74], [3.47, 0.81, 38.53], [0.58, 0.81, 37.01], [2.02, 2.27, 35.29], [2.03, 5.18, 35.3], [3.47, 0.81, 33.58], [0.58, 0.81, 32.06], [2.02, 2.26, 30.87], [2.03, 5.18, 30.85], [3.48, 0.83, 29.64], [0.47, 0.49, 27.86], [2.71, 5.66, 26.77], [4.91, 5.17, 43.72], [0.58, 3.71, 42.57], [3.47, 3.72, 40.93], [4.91, 5.18, 39.76], [4.91, 2.27, 39.74], [0.58, 3.72, 38.53], [3.47, 3.72, 37.01], [4.91, 5.18, 35.29], [4.92, 2.27, 35.3], [0.58, 3.72, 33.58], [3.47, 3.73, 32.06], [4.91, 5.18, 30.85], [4.92, 2.27, 30.83], [0.6, 3.74, 29.65], [3.13, 3.41, 27.89], [5.41, 2.6, 26.89]], "largest_force_eV_per_A": 0.015}, "notes_on_the_results": {"warnings": ["AgLaOS's bare levels, and so the dipole, are those of its partly filled plane, and may be far from a real surface's. So may the line-up, where the crystals hardly bond.", "Alone, the slab of AgLaOS has rearranged, moving an atom of Ag by 3.0 Å. Its bare levels are that slab's, and the work is measured against it.", "The joined cell is the search's own, and wasn't started again from the lower bare film, so it may not be the lowest. A lower one would have a higher work, and could have another line-up and dipole.", "The comparison with measurements had each search's own bare slabs and joined cell, so it doesn't test a work that is found this way."], "why_null": "Values of work_of_separation_J_per_m2 that aren't known to be sound are left out."}, "run_times": ["structure search with the learned potential PET-MAD and D3 (82 atoms): 180 s on 16 vCPUs (AMD EPYC).", "r²SCAN+rVV10 potentials and edges of a bulk crystal in our DFT code, 2 runs (8 to 20 atoms): 7 to 13 s each on 16 vCPUs (AMD EPYC, Intel Xeon).", "HSE06 band edges of a bulk crystal in our DFT code (20 atoms): 8 s on 60 vCPUs (AMD EPYC).", "HSE06 band edges of a bulk crystal in our DFT code (8 atoms): 17 s on 16 vCPUs (Intel Xeon).", "r²SCAN+rVV10 relaxation of a slab in our DFT code, 5 runs (32 to 82 atoms): 43 to 321 s each on 16 vCPUs (AMD EPYC, Intel Xeon).", "r²SCAN+rVV10 single point of a slab in our DFT code, 5 runs (32 to 82 atoms): 14 to 112 s each on 16 vCPUs (AMD EPYC, Intel Xeon).", "r²SCAN+rVV10 relaxation of the film that starts from the table's slab in our DFT code (32 atoms): 62 s on 16 vCPUs (Intel Xeon).", "r²SCAN+rVV10 single point of the film that starts from the table's slab in our DFT code (32 atoms): 55 s on 16 vCPUs (Intel Xeon).", "HSE06 band edges of SrZrO₃, at listed points and over the zone, in our DFT code (20 atoms): 13 s on 16 vCPUs (Intel Xeon).", "HSE06 band edges of AgLaOS, at listed points and over the zone, in our DFT code (8 atoms): 15 s on 16 vCPUs (Intel Xeon)."]}